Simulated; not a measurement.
{"material": "Fm-3m BaSe(100) on F-43m AlP(110)", "family": "junctions of semiconductors and insulators", "design": {"substrate": "AlP", "film": "BaSe", "fit": 1}, "method": "One abrupt interface between two stoichiometric slabs in vacuum, at 0 K, with the film strained to the substrate. Indices are on the axes of each space group's standard setting. Each crystal was relaxed beforehand in r²SCAN+rVV10 in VASP. The learned potential PET-MAD ranked its faces and endings, and with D3 chose the arrangement, and but for magnetic metals and some other magnets set the film's thinning and inner displacements and each slab's far face, which DFT holds as they are. r²SCAN+rVV10 in our DFT code (PAW, 480 eV, dipole correction) relaxed up to 6 Å on each side of the interface, and the same atoms of each slab alone, for up to three pairs of endings. The values are those of the pair with the highest work of separation less the cost of its two cuts, which is the potential's less what the bare slabs gain in DFT. Band edges are those of the unstrained bulk crystals in HSE06, plus any spin–orbit shift from r²SCAN in VASP, lined up by the atoms' potentials in each slab's middle, and followed to the interface along any field there.", "check_against_measurements": {"summary": "The valence offsets were compared with published measurements on 103 pairs, whatever face was measured, and the conduction offsets on 40, many of them derived from measured gaps. They were 0.91 and 0.93 eV off (root mean square). Half of the valence offsets were within 0.38 eV, but 19 missed by over 1 eV, and the worst by 3.9 eV. Sorted afterwards, those with a face that is said to be made neutral by a partly filled plane, or with a warning of a field, did no better than predicting no change, and those with a gap of over 6 eV were about 1.2 eV off. The work and the dipole are unchecked. About a fifth of the library was added after this comparison: most of its magnets, ordered alloys and semimetals, every crystal of over 24 atoms, and those with Pr, Nd or a noble gas.", "properties": {"valence offset": {"bar": "missed, with a mean error in a change of 0.92 eV, against a bar of 0.35 and 1.76 for predicting no change", "least_change_taken_as_resolved": "0.95 eV"}, "conduction offset": {"bar": "missed, with a mean error in a change of 0.70 eV, against a bar of 0.35 and 1.42 for predicting no change", "least_change_taken_as_resolved": "0.95 eV"}}}, "known_limit": "Our DFT code often warns that a k-mesh, which is shifted off Γ, lacks the crystal's symmetry. For 107 bulk crystals with that warning, the HSE06 gaps were within 0.1 eV of VASP's. Its effect on the slabs is untested.", "warnings": ["Nothing tests how far the two crystals would react in time, or whether this interface could be grown. Other faces, endings or oxygen contents can give very different values."], "substrate": {"formula": "AlP", "space_group": "F-43m", "lattice_lengths_A": [5.464, 5.464, 5.464], "face": "(110)", "cells_in_the_ending": 1, "outer_planes_before_relaxing": "AlP, AlP at 1.9 Å", "on_the_relaxed_bare_face": "each element's outermost atom lies at a depth of 0.0 Å for P and 0.6 Å for Al", "hse06_gap_eV": 2.27, "r2scan_rvv10_gap_without_spin_orbit_coupling_eV": 1.86, "spin_orbit_coupling_included": false, "bare_ionisation_energy_eV": 6.28, "bare_electron_affinity_eV": 4.02}, "film": {"formula": "BaSe", "space_group": "Fm-3m", "lattice_lengths_A": [6.609, 6.609, 6.609], "face": "(100)", "cells_in_the_ending": 1, "outer_planes_before_relaxing": "BaSe, BaSe at 3.3 Å", "on_the_relaxed_bare_face": "each element's outermost atom lies at a depth of 0.0 Å for Se and 0.0 Å for Ba", "note": "The lattice lengths are the unstrained crystal's, and the bare levels the strained film's.", "hse06_gap_eV": 2.67, "r2scan_rvv10_gap_without_spin_orbit_coupling_eV": 2.31, "spin_orbit_coupling_included": true, "bare_ionisation_energy_eV": 4.68, "bare_electron_affinity_eV": 2.01}, "fit": "6 cells of BaSe(100) on 6 of AlP(110), with [011] along [1-1-1], in 126.6 Å² and 192 atoms; the film is strained by +1.2% and −4.5% in the plane and +0.8% along its normal", "values": {"valence_offset_eV": 0.12, "conduction_offset_eV": 0.52, "work_of_separation_J_per_m2": 0.45, "shortest_distance_across_A": 2.51, "interface_dipole_eV": -1.48, "alignment": "between types I and II, as the two valence edges are nearly level"}, "standard_errors": {}, "definitions": {"valence_offset_eV": "The film's valence edge less the substrate's.", "conduction_offset_eV": "The film's conduction edge less the substrate's.", "work_of_separation_J_per_m2": "The energy to part the interface into two relaxed slabs, with the film still strained.", "shortest_distance_across_A": "The shortest distance between an atom of the substrate and one of the film.", "interface_dipole_eV": "How far joining raises the film's levels against the substrate's, from where a common vacuum level puts them."}, "search": ["the learned potential PET-MAD, with D3's dispersion, relaxed 32 placings, and has a work of separation of 0.46 J/m² for this one", "AlP ends, before relaxing and in one cell of its face, in AlP, AlP at 1.9 Å", "BaSe ends, before relaxing and in one cell of its face, in BaSe, BaSe at 3.3 Å"], "other_endings": [], "bonding": "shortest distance across 2.51 Å (Se–Al, the film's atom first); contacts within 1.17 times their covalent radii and 0.7 Å of both atoms' shortest: Se–Al 1.6 per nm² at 2.51–2.52 Å, Ba–P 3.9 per nm² at 3.26–3.56 Å, Ba–Al 0.8 per nm² at 3.68 Å", "structure": {"cell_A": [[7.727, 5.464, 0.0], [-7.727, 10.927, 0.0], [0.0, 0.0, 50.4]], "symbols": "Al P Al P Al P Al P Al P Al P Al P Al P Al P Al P Al P Al P Al P Al P Al P Al P Al P Al P Al P Al P Al P Al P Al P Al P Al P Al P Al P Al P Al P Al P Al P Al P Al P Al P Al P Al P Al P Al P Al P Al P Al P Al P Al P Al P Al P Al P Al P Al P Al P Al P Al P Al P Al P Al P Al P Al P Al P Al P Al P Al P Ba Se Ba Se Ba Se Ba Se Ba Se Ba Se Ba Se Ba Se Ba Se Ba Se Ba Se Ba Se Ba Se Ba Se Ba Se Ba Se Ba Se Ba Se Ba Se Ba Se Ba Se Ba Se Ba Se Ba Se Ba Se Ba Se Ba Se Ba Se Ba Se Ba Se Ba Se Ba Se Ba Se Ba Se Ba Se Ba Se", "substrate_atoms": 120, "positions_from_the_learned_potential_A": [[-1.94, 7.79, 7.16], [-3.87, 6.69, 6.55], [-3.86, 5.47, 8.57], [-1.93, 9.56, 8.67], [-1.93, 8.18, 10.6], [-3.86, 6.81, 10.56], [3.86, 10.93, 12.51], [-1.93, 9.56, 12.51], [-1.93, 8.2, 14.44], [-3.86, 6.83, 14.44], [3.86, 10.93, 16.37], [-1.93, 9.56, 16.37], [-1.93, 8.2, 18.31], [-3.86, 6.83, 18.31], [-3.88, 5.49, 20.29], [-1.93, 9.53, 20.26], [-2.01, 8.17, 22.24], [-3.89, 6.76, 22.34], [3.77, 10.68, 24.23], [-1.96, 9.46, 24.21], [-1.94, 13.25, 7.16], [-3.87, 12.15, 6.55], [-3.86, 10.93, 8.57], [5.79, 4.1, 8.67], [-1.93, 13.64, 10.6], [-3.86, 12.27, 10.56], [-3.86, 10.93, 12.51], [-1.93, 15.02, 12.51], [-1.93, 13.66, 14.44], [-3.86, 12.29, 14.44], [-3.86, 10.93, 16.37], [5.8, 4.1, 16.37], [-1.93, 13.66, 18.31], [-3.86, 12.29, 18.31], [-3.86, 10.91, 20.24], [-1.92, 15.01, 20.24], [-1.92, 13.63, 22.17], [-3.85, 12.3, 22.17], [-3.78, 10.94, 24.1], [-1.91, 14.91, 24.16], [1.93, 2.33, 7.16], [-0.0, 1.22, 6.55], [-0.0, 0.0, 8.57], [1.93, 4.1, 8.67], [1.93, 2.72, 10.6], [0.0, 1.34, 10.56], [0.0, 0.0, 12.51], [1.93, 4.1, 12.51], [1.93, 2.73, 14.44], [0.0, 1.37, 14.44], [0.0, 0.0, 16.37], [1.93, 4.1, 16.37], [1.93, 2.73, 18.31], [-0.0, 1.37, 18.31], [-7.71, 10.91, 20.2], [1.93, 4.1, 20.22], [1.95, 2.74, 22.16], [-0.0, 1.39, 22.12], [0.04, 16.0, 23.59], [1.92, 3.93, 24.21], [1.93, 7.79, 7.16], [-0.0, 6.69, 6.55], [-0.0, 5.47, 8.57], [1.93, 9.56, 8.67], [1.93, 8.18, 10.6], [0.0, 6.81, 10.56], [-0.0, 5.46, 12.51], [1.93, 9.56, 12.51], [1.93, 8.2, 14.44], [0.0, 6.83, 14.44], [-0.0, 5.46, 16.37], [1.93, 9.56, 16.37], [1.93, 8.2, 18.31], [0.0, 6.83, 18.31], [-0.02, 5.44, 20.18], [1.93, 9.56, 20.23], [1.91, 8.16, 22.14], [-0.04, 6.84, 22.09], [0.01, 5.06, 23.55], [1.86, 9.31, 24.17], [1.93, 13.25, 7.16], [-0.0, 12.15, 6.55], [-0.0, 10.93, 8.57], [-5.8, 9.56, 8.67], [1.93, 13.64, 10.6], [0.0, 12.27, 10.56], [-0.0, 10.93, 12.51], [-5.8, 9.56, 12.51], [1.93, 13.66, 14.44], [-0.0, 12.29, 14.44], [-0.0, 10.93, 16.37], [-5.8, 9.56, 16.37], [1.93, 13.66, 18.31], [-0.0, 12.29, 18.31], [-0.0, 10.93, 20.21], [-5.78, 9.54, 20.26], [-5.71, 8.25, 22.28], [0.05, 12.32, 22.16], [-0.04, 10.41, 23.47], [-5.72, 9.57, 24.25], [5.79, 7.79, 7.16], [3.86, 6.69, 6.55], [3.86, 5.47, 8.57], [-1.93, 4.1, 8.67], [5.8, 8.18, 10.6], [3.86, 6.81, 10.56], [3.86, 5.46, 12.51], [-1.93, 4.1, 12.51], [5.8, 8.2, 14.44], [3.86, 6.83, 14.44], [3.86, 5.46, 16.37], [-1.93, 4.1, 16.37], [5.8, 8.2, 18.31], [3.86, 6.83, 18.31], [3.88, 5.45, 20.19], [-1.96, 4.08, 20.26], [-1.94, 2.75, 22.23], [3.86, 6.84, 22.12], [3.85, 5.02, 23.54], [-1.91, 3.99, 24.24], [-0.72, 8.24, 43.83], [-3.94, 8.7, 43.85], [-3.94, 8.7, 40.58], [-0.72, 8.24, 40.58], [-0.72, 8.24, 37.25], [-3.94, 8.69, 37.25], [-3.94, 8.69, 33.92], [-0.72, 8.24, 33.92], [-0.71, 8.23, 30.59], [-3.93, 8.71, 30.54], [-3.92, 8.75, 27.06], [-0.69, 8.21, 27.47], [1.85, 4.6, 43.83], [-1.36, 5.05, 43.85], [-1.37, 5.05, 40.58], [1.85, 4.6, 40.58], [1.85, 4.6, 37.25], [-1.37, 5.05, 37.25], [-1.37, 5.05, 33.92], [1.85, 4.6, 33.92], [1.84, 4.62, 30.66], [-1.42, 5.03, 30.63], [-1.27, 5.0, 27.32], [1.89, 4.61, 27.56], [-3.3, 11.88, 43.83], [1.21, 1.41, 43.85], [1.21, 1.41, 40.58], [-3.3, 11.88, 40.58], [-3.3, 11.88, 37.25], [1.21, 1.41, 37.25], [1.21, 1.41, 33.92], [-3.3, 11.88, 33.92], [-3.31, 11.86, 30.62], [1.25, 1.42, 30.54], [1.12, 1.45, 27.09], [-3.43, 11.93, 26.4], [3.14, 10.97, 43.83], [-0.07, 11.43, 43.85], [-0.08, 11.43, 40.58], [3.14, 10.97, 40.58], [3.14, 10.97, 37.25], [-0.08, 11.43, 37.25], [-0.08, 11.43, 33.92], [3.14, 10.97, 33.92], [3.13, 11.0, 30.56], [-0.1, 11.42, 30.46], [-0.08, 11.39, 27.01], [3.31, 11.12, 26.69], [5.72, 7.33, 43.83], [2.5, 7.79, 43.85], [2.5, 7.79, 40.58], [5.72, 7.33, 40.58], [5.71, 7.33, 37.25], [2.5, 7.78, 37.25], [2.5, 7.78, 33.92], [5.71, 7.33, 33.92], [5.72, 7.29, 30.58], [2.52, 7.85, 30.59], [2.46, 7.75, 27.16], [5.67, 7.26, 27.4], [0.57, 14.61, 43.83], [5.08, 4.14, 43.85], [5.07, 4.14, 40.58], [0.57, 14.62, 40.58], [0.56, 14.61, 37.25], [5.07, 4.14, 37.25], [5.07, 4.14, 33.92], [0.56, 14.61, 33.92], [0.57, 14.62, 30.6], [5.05, 4.08, 30.66], [5.08, 4.13, 27.32], [0.52, 14.54, 27.5]], "relaxed_positions_A": [[-1.94, 7.79, 7.16], [-3.87, 6.69, 6.55], [-3.86, 5.47, 8.57], [-1.93, 9.56, 8.67], [-1.93, 8.18, 10.6], [-3.86, 6.81, 10.56], [3.86, 10.93, 12.51], [-1.93, 9.56, 12.51], [-1.93, 8.2, 14.44], [-3.86, 6.83, 14.44], [3.86, 10.93, 16.37], [-1.93, 9.56, 16.37], [-1.93, 8.2, 18.31], [-3.86, 6.83, 18.31], [-3.87, 5.49, 20.3], [-1.93, 9.53, 20.27], [-2.0, 8.18, 22.26], [-3.89, 6.76, 22.34], [3.77, 10.69, 24.25], [-1.96, 9.46, 24.23], [-1.94, 13.25, 7.16], [-3.87, 12.15, 6.55], [-3.86, 10.93, 8.57], [5.79, 4.1, 8.67], [-1.93, 13.64, 10.6], [-3.86, 12.27, 10.56], [-3.86, 10.93, 12.51], [-1.93, 15.02, 12.51], [-1.93, 13.66, 14.44], [-3.86, 12.29, 14.44], [-3.86, 10.93, 16.37], [5.8, 4.1, 16.37], [-1.93, 13.66, 18.31], [-3.86, 12.29, 18.31], [-3.85, 10.92, 20.25], [-1.92, 15.01, 20.25], [-1.93, 13.63, 22.19], [-3.85, 12.3, 22.19], [-3.77, 10.95, 24.13], [-1.91, 14.91, 24.18], [1.93, 2.33, 7.16], [-0.0, 1.22, 6.55], [-0.0, 0.0, 8.57], [1.93, 4.1, 8.67], [1.93, 2.72, 10.6], [0.0, 1.34, 10.56], [0.0, 0.0, 12.51], [1.93, 4.1, 12.51], [1.93, 2.73, 14.44], [0.0, 1.37, 14.44], [0.0, 0.0, 16.37], [1.93, 4.1, 16.37], [1.93, 2.73, 18.31], [0.0, 1.37, 18.31], [-7.71, 10.92, 20.22], [1.93, 4.09, 20.23], [1.96, 2.73, 22.17], [0.0, 1.39, 22.14], [0.04, 16.02, 23.65], [1.93, 3.93, 24.21], [1.93, 7.79, 7.16], [-0.0, 6.69, 6.55], [-0.0, 5.47, 8.57], [1.93, 9.56, 8.67], [1.93, 8.18, 10.6], [0.0, 6.81, 10.56], [0.0, 5.46, 12.51], [1.93, 9.56, 12.51], [1.93, 8.2, 14.44], [0.0, 6.83, 14.44], [0.0, 5.46, 16.37], [1.93, 9.56, 16.37], [1.93, 8.2, 18.31], [0.0, 6.83, 18.31], [-0.02, 5.44, 20.2], [1.93, 9.56, 20.23], [1.91, 8.17, 22.16], [-0.03, 6.84, 22.1], [0.02, 5.08, 23.59], [1.86, 9.31, 24.19], [1.93, 13.25, 7.16], [-0.0, 12.15, 6.55], [-0.0, 10.93, 8.57], [-5.8, 9.56, 8.67], [1.93, 13.64, 10.6], [0.0, 12.27, 10.56], [0.0, 10.93, 12.51], [-5.8, 9.56, 12.51], [1.93, 13.66, 14.44], [0.0, 12.29, 14.44], [0.0, 10.93, 16.37], [-5.8, 9.56, 16.37], [1.93, 13.66, 18.31], [0.0, 12.29, 18.31], [-0.0, 10.92, 20.22], [-5.78, 9.54, 20.26], [-5.71, 8.25, 22.28], [0.05, 12.32, 22.17], [-0.03, 10.43, 23.53], [-5.71, 9.56, 24.26], [5.79, 7.79, 7.16], [3.86, 6.69, 6.55], [3.86, 5.47, 8.57], [-1.93, 4.1, 8.67], [5.8, 8.18, 10.6], [3.86, 6.81, 10.56], [3.86, 5.46, 12.51], [-1.93, 4.1, 12.51], [5.8, 8.2, 14.44], [3.86, 6.83, 14.44], [3.86, 5.46, 16.37], [-1.93, 4.1, 16.37], [5.8, 8.2, 18.31], [3.86, 6.83, 18.31], [3.88, 5.45, 20.2], [-1.96, 4.08, 20.26], [-1.94, 2.77, 22.25], [3.86, 6.85, 22.13], [3.85, 5.04, 23.57], [-1.91, 4.01, 24.25], [-0.72, 8.24, 43.85], [-3.94, 8.7, 43.87], [-3.94, 8.7, 40.6], [-0.72, 8.24, 40.6], [-0.73, 8.24, 37.27], [-3.95, 8.7, 37.27], [-3.95, 8.7, 33.94], [-0.73, 8.24, 33.94], [-0.71, 8.23, 30.62], [-3.94, 8.71, 30.55], [-3.94, 8.76, 27.11], [-0.71, 8.22, 27.5], [1.85, 4.6, 43.85], [-1.37, 5.05, 43.87], [-1.37, 5.05, 40.6], [1.85, 4.6, 40.6], [1.85, 4.6, 37.27], [-1.37, 5.05, 37.27], [-1.37, 5.05, 33.94], [1.85, 4.6, 33.94], [1.84, 4.63, 30.68], [-1.42, 5.03, 30.65], [-1.29, 5.02, 27.37], [1.87, 4.63, 27.57], [-3.3, 11.88, 43.85], [1.21, 1.41, 43.87], [1.21, 1.41, 40.6], [-3.3, 11.88, 40.6], [-3.3, 11.88, 37.27], [1.2, 1.41, 37.27], [1.2, 1.41, 33.94], [-3.3, 11.88, 33.94], [-3.31, 11.86, 30.66], [1.25, 1.42, 30.55], [1.11, 1.45, 27.17], [-3.44, 11.93, 26.42], [3.14, 10.97, 43.85], [-0.08, 11.43, 43.87], [-0.08, 11.43, 40.6], [3.14, 10.97, 40.6], [3.14, 10.97, 37.27], [-0.08, 11.43, 37.27], [-0.08, 11.43, 33.94], [3.14, 10.97, 33.94], [3.13, 11.0, 30.61], [-0.1, 11.42, 30.47], [-0.09, 11.39, 27.08], [3.3, 11.13, 26.69], [5.71, 7.33, 43.85], [2.5, 7.79, 43.87], [2.49, 7.79, 40.6], [5.71, 7.33, 40.6], [5.71, 7.33, 37.27], [2.49, 7.78, 37.27], [2.49, 7.78, 33.94], [5.71, 7.33, 33.94], [5.72, 7.3, 30.62], [2.52, 7.85, 30.6], [2.45, 7.76, 27.19], [5.65, 7.26, 27.43], [0.56, 14.61, 43.85], [5.07, 4.14, 43.87], [5.07, 4.14, 40.6], [0.56, 14.62, 40.6], [0.56, 14.61, 37.27], [5.07, 4.14, 37.27], [5.07, 4.14, 33.94], [0.56, 14.61, 33.94], [0.56, 14.62, 30.63], [5.05, 4.08, 30.67], [5.08, 4.13, 27.35], [0.51, 14.56, 27.53]], "largest_force_eV_per_A": 0.035}, "run_times": ["structure search with the learned potential PET-MAD and D3 (192 atoms): 303 s on 16 vCPUs (Intel Xeon).", "r²SCAN+rVV10 potentials and edges of a bulk crystal in our DFT code, 2 runs (2 atoms): 7 to 12 s each on 16 vCPUs (AMD EPYC, Intel Xeon).", "HSE06 band edges of a bulk crystal in our DFT code, 2 runs (2 atoms): 4 to 6 s each on 16 vCPUs (AMD EPYC).", "r²SCAN+rVV10 relaxation of a slab in our DFT code, 3 runs (72 to 192 atoms): 80 to 933 s each on 16 vCPUs (Intel Xeon).", "r²SCAN+rVV10 single point of a slab in our DFT code, 3 runs (72 to 192 atoms): 26 to 192 s each on 16 vCPUs (Intel Xeon)."]}